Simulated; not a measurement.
{"formula": "La2Si2O7", "space_group": "P1", "property": "infrared spectrum", "method": {"name": "r²SCAN, from the harmonic vibrations at Γ and the Born charges", "program": "dft", "known_error": "In our tests of r²SCAN on 200 measured infrared and Raman lines of 41 crystals, half of the frequencies were within 1.6% and nine in ten within 7%, soft ones worst, but no intensity was compared with a measurement."}, "notes": ["By symmetry, the optical modes are 63A, seen in both Raman and infrared spectra.", "Only a few kinds of bond are examined in naming a mode's motion, so it may also stretch others.", "The lines are at their harmonic, transverse frequencies. Stability away from Γ wasn't calculated. Intensities are areas, averaged over directions and for a mole of the formula as it's written. A relative one has the largest as 100. Only the main shares of the kinetic energy are given.", "The remaining notes are on the crystal's structure and ground state.", "The gap in r²SCAN is typically 20 to 30% too narrow, by our tests."], "caution": "Some of these results are doubtful; see the notes after them.", "structure": {"cell": {"a": 6.768, "b": 6.952, "c": 6.988, "alpha": 63.68, "beta": 88.03, "gamma": 88.82}, "sites": [["La", "1a", 0, 0, 0], ["La", "1a", 0.0624, 0.5271, 0.481], ["La", "1a", 0.3081, 0.003, 0.4921], ["La", "1a", 0.5745, 0.4412, 0.8538], ["Si", "1a", 0.1111, 0.4818, 0.9661], ["Si", "1a", 0.4614, 0.8725, 0.0539], ["Si", "1a", 0.5766, 0.4371, 0.3561], ["Si", "1a", 0.8082, 0.0183, 0.497], ["O", "1a", 0.0267, 0.6077, 0.0987], ["O", "1a", 0.2397, 0.6227, 0.7421], ["O", "1a", 0.2565, 0.2794, 0.0967], ["O", "1a", 0.3138, 0.9631, 0.857], ["O", "1a", 0.3205, 0.8202, 0.2652], ["O", "1a", 0.3667, 0.3552, 0.4779], ["O", "1a", 0.5556, 0.6257, 0.107], ["O", "1a", 0.6385, 0.0407, 0.01], ["O", "1a", 0.6437, 0.8488, 0.6441], ["O", "1a", 0.6755, 0.2317, 0.3233], ["O", "1a", 0.7085, 0.5079, 0.4982], ["O", "1a", 0.9316, 0.3906, 0.874], ["O", "1a", 0.9541, 0.9165, 0.3747], ["O", "1a", 0.9636, 0.1155, 0.6073]], "relaxed_in": "r²SCAN", "starting_structure": "a guess, made by putting other elements into another crystal's structure, and relaxing or resizing it with learned potentials"}, "values": {"infrared_active_lines": 63, "strongest_line_cm-1": 964, "its_intensity_km_per_mol": 697, "total_intensity_km_per_mol": 9115, "highest_polar_longitudinal_frequency_cm-1": 1060, "lines": [{"frequency_cm-1": 51, "symmetry": "A", "relative_intensity": 2, "raman_active": true, "kinetic_energy": "La 82%"}, {"frequency_cm-1": 71, "symmetry": "A", "relative_intensity": 2, "raman_active": true, "kinetic_energy": "La 79%, O 17%"}, {"frequency_cm-1": 90, "symmetry": "A", "relative_intensity": 0, "raman_active": true, "kinetic_energy": "La 90%"}, {"frequency_cm-1": 102, "symmetry": "A", "relative_intensity": 3, "raman_active": true, "kinetic_energy": "La 84%"}, {"frequency_cm-1": 107, "symmetry": "A", "relative_intensity": 6, "raman_active": true, "kinetic_energy": "La 79%"}, {"frequency_cm-1": 121, "symmetry": "A", "relative_intensity": 14, "raman_active": true, "kinetic_energy": "La 66%, O 25%"}, {"frequency_cm-1": 126, "symmetry": "A", "relative_intensity": 0, "raman_active": true, "kinetic_energy": "La 75%, O 17%"}, {"frequency_cm-1": 140, "symmetry": "A", "relative_intensity": 8, "raman_active": true, "kinetic_energy": "La 65%, O 23%"}, {"frequency_cm-1": 143, "symmetry": "A", "relative_intensity": 3, "raman_active": true, "kinetic_energy": "O 47%, La 39%"}, {"frequency_cm-1": 160, "symmetry": "A", "relative_intensity": 7, "raman_active": true, "kinetic_energy": "La 46%, O 43%"}, {"frequency_cm-1": 167, "symmetry": "A", "relative_intensity": 12, "raman_active": true, "kinetic_energy": "O 58%, La 31%"}, {"frequency_cm-1": 175, "symmetry": "A", "relative_intensity": 21, "raman_active": true, "kinetic_energy": "O 74%, La 20%"}, {"frequency_cm-1": 183, "symmetry": "A", "relative_intensity": 55, "raman_active": true, "kinetic_energy": "O 64%, La 26%", "motion": "stretches La–O"}, {"frequency_cm-1": 189, "symmetry": "A", "relative_intensity": 10, "raman_active": true, "kinetic_energy": "O 58%, La 36%"}, {"frequency_cm-1": 194, "symmetry": "A", "relative_intensity": 15, "raman_active": true, "kinetic_energy": "O 74%, Si 16%"}, {"frequency_cm-1": 206, "symmetry": "A", "relative_intensity": 9, "raman_active": true, "kinetic_energy": "O 71%, La 22%", "motion": "bends Si₃O₁₀ groups"}, {"frequency_cm-1": 208, "symmetry": "A", "relative_intensity": 18, "raman_active": true, "kinetic_energy": "O 71%, Si 18%"}, {"frequency_cm-1": 212, "symmetry": "A", "relative_intensity": 28, "raman_active": true, "kinetic_energy": "O 67%, La 20%", "motion": "stretches La–O"}, {"frequency_cm-1": 214, "symmetry": "A", "relative_intensity": 11, "raman_active": true, "kinetic_energy": "O 69%, La 18%", "motion": "stretches La–O"}, {"frequency_cm-1": 220, "symmetry": "A", "relative_intensity": 19, "raman_active": true, "kinetic_energy": "O 67%, La 17%, Si 16%", "motion": "stretches La–O"}, {"frequency_cm-1": 225, "symmetry": "A", "relative_intensity": 10, "raman_active": true, "kinetic_energy": "O 63%, La 20%, Si 17%", "motion": "stretches La–O"}, {"frequency_cm-1": 236, "symmetry": "A", "relative_intensity": 2, "raman_active": true, "kinetic_energy": "O 85%", "motion": "stretches La–O"}, {"frequency_cm-1": 245, "symmetry": "A", "relative_intensity": 8, "raman_active": true, "kinetic_energy": "O 89%", "motion": "turns SiO₄ groups"}, {"frequency_cm-1": 247, "symmetry": "A", "relative_intensity": 31, "raman_active": true, "kinetic_energy": "O 76%", "motion": "stretches La–O"}, {"frequency_cm-1": 263, "symmetry": "A", "relative_intensity": 15, "raman_active": true, "kinetic_energy": "O 85%", "motion": "stretches La–O"}, {"frequency_cm-1": 273, "symmetry": "A", "relative_intensity": 5, "raman_active": true, "kinetic_energy": "O 76%", "motion": "bends Si₃O₁₀ groups"}, {"frequency_cm-1": 278, "symmetry": "A", "relative_intensity": 4, "raman_active": true, "kinetic_energy": "O 82%", "motion": "bends Si₃O₁₀ groups"}, {"frequency_cm-1": 282, "symmetry": "A", "relative_intensity": 5, "raman_active": true, "kinetic_energy": "O 74%, Si 21%", "motion": "bends Si₃O₁₀ groups"}, {"frequency_cm-1": 323, "symmetry": "A", "relative_intensity": 5, "raman_active": true, "kinetic_energy": "O 89%", "motion": "bends Si₃O₁₀ groups"}, {"frequency_cm-1": 330, "symmetry": "A", "relative_intensity": 2, "raman_active": true, "kinetic_energy": "O 92%", "motion": "bends Si₃O₁₀ groups"}, {"frequency_cm-1": 352, "symmetry": "A", "relative_intensity": 1, "raman_active": true, "kinetic_energy": "O 86%", "motion": "bends Si₃O₁₀ groups"}, {"frequency_cm-1": 363, "symmetry": "A", "relative_intensity": 6, "raman_active": true, "kinetic_energy": "O 78%, Si 20%", "motion": "bends Si₃O₁₀ groups"}, {"frequency_cm-1": 383, "symmetry": "A", "relative_intensity": 0, "raman_active": true, "kinetic_energy": "O 95%", "motion": "bends Si₃O₁₀ groups"}, {"frequency_cm-1": 398, "symmetry": "A", "relative_intensity": 6, "raman_active": true, "kinetic_energy": "O 90%", "motion": "bends SiO₄ groups"}, {"frequency_cm-1": 414, "symmetry": "A", "relative_intensity": 23, "raman_active": true, "kinetic_energy": "O 79%, Si 19%", "motion": "bends Si₃O₁₀ groups"}, {"frequency_cm-1": 423, "symmetry": "A", "relative_intensity": 22, "raman_active": true, "kinetic_energy": "O 78%, Si 21%", "motion": "bends Si₃O₁₀ groups"}, {"frequency_cm-1": 435, "symmetry": "A", "relative_intensity": 37, "raman_active": true, "kinetic_energy": "O 81%, Si 18%", "motion": "bends Si₃O₁₀ groups"}, {"frequency_cm-1": 460, "symmetry": "A", "relative_intensity": 2, "raman_active": true, "kinetic_energy": "O 82%, Si 17%", "motion": "bends Si₃O₁₀ groups"}, {"frequency_cm-1": 480, "symmetry": "A", "relative_intensity": 24, "raman_active": true, "kinetic_energy": "O 78%, Si 21%", "motion": "bends Si₃O₁₀ groups"}, {"frequency_cm-1": 482, "symmetry": "A", "relative_intensity": 21, "raman_active": true, "kinetic_energy": "O 81%, Si 18%", "motion": "bends Si₃O₁₀ groups"}, {"frequency_cm-1": 493, "symmetry": "A", "relative_intensity": 22, "raman_active": true, "kinetic_energy": "O 79%, Si 20%", "motion": "bends SiO₄ groups"}, {"frequency_cm-1": 509, "symmetry": "A", "relative_intensity": 17, "raman_active": true, "kinetic_energy": "O 76%, Si 24%", "motion": "bends Si₃O₁₀ groups"}, {"frequency_cm-1": 518, "symmetry": "A", "relative_intensity": 1, "raman_active": true, "kinetic_energy": "O 80%, Si 19%", "motion": "bends Si₃O₁₀ groups"}, {"frequency_cm-1": 524, "symmetry": "A", "relative_intensity": 3, "raman_active": true, "kinetic_energy": "O 70%, Si 29%", "motion": "bends Si₃O₁₀ groups"}, {"frequency_cm-1": 532, "symmetry": "A", "relative_intensity": 12, "raman_active": true, "kinetic_energy": "O 74%, Si 25%", "motion": "bends SiO₄ groups"}, {"frequency_cm-1": 539, "symmetry": "A", "relative_intensity": 1, "raman_active": true, "kinetic_energy": "O 76%, Si 23%", "motion": "bends SiO₄ groups"}, {"frequency_cm-1": 563, "symmetry": "A", "relative_intensity": 4, "raman_active": true, "kinetic_energy": "O 80%, Si 19%", "motion": "bends Si₃O₁₀ groups"}, {"frequency_cm-1": 659, "symmetry": "A", "relative_intensity": 17, "raman_active": true, "kinetic_energy": "Si 55%, O 44%", "motion": "stretches Si–O"}, {"frequency_cm-1": 699, "symmetry": "A", "relative_intensity": 32, "raman_active": true, "kinetic_energy": "O 64%, Si 36%", "motion": "stretches Si–O symmetrically"}, {"frequency_cm-1": 814, "symmetry": "A", "relative_intensity": 69, "raman_active": true, "kinetic_energy": "O 73%, Si 27%", "motion": "stretches Si–O"}, {"frequency_cm-1": 818, "symmetry": "A", "relative_intensity": 85, "raman_active": true, "kinetic_energy": "O 64%, Si 36%", "motion": "stretches Si–O antisymmetrically"}, {"frequency_cm-1": 832, "symmetry": "A", "relative_intensity": 35, "raman_active": true, "kinetic_energy": "O 88%", "motion": "stretches Si–O"}, {"frequency_cm-1": 846, "symmetry": "A", "relative_intensity": 88, "raman_active": true, "kinetic_energy": "O 72%, Si 28%", "motion": "stretches Si–O"}, {"frequency_cm-1": 880, "symmetry": "A", "relative_intensity": 21, "raman_active": true, "kinetic_energy": "O 76%, Si 24%", "motion": "stretches Si–O"}, {"frequency_cm-1": 885, "symmetry": "A", "relative_intensity": 67, "raman_active": true, "kinetic_energy": "O 63%, Si 37%", "motion": "stretches Si–O antisymmetrically"}, {"frequency_cm-1": 897, "symmetry": "A", "relative_intensity": 38, "raman_active": true, "kinetic_energy": "O 78%, Si 21%", "motion": "stretches Si–O antisymmetrically"}, {"frequency_cm-1": 909, "symmetry": "A", "relative_intensity": 17, "raman_active": true, "kinetic_energy": "O 81%, Si 19%", "motion": "stretches Si–O"}, {"frequency_cm-1": 933, "symmetry": "A", "relative_intensity": 49, "raman_active": true, "kinetic_energy": "O 62%, Si 38%", "motion": "stretches Si–O"}, {"frequency_cm-1": 941, "symmetry": "A", "relative_intensity": 27, "raman_active": true, "kinetic_energy": "O 59%, Si 41%", "motion": "stretches Si–O antisymmetrically"}, {"frequency_cm-1": 947, "symmetry": "A", "relative_intensity": 64, "raman_active": true, "kinetic_energy": "O 54%, Si 46%", "motion": "stretches Si–O antisymmetrically"}, {"frequency_cm-1": 964, "symmetry": "A", "relative_intensity": 100, "raman_active": true, "kinetic_energy": "O 56%, Si 43%", "motion": "stretches Si–O antisymmetrically"}, {"frequency_cm-1": 982, "symmetry": "A", "relative_intensity": 6, "raman_active": true, "kinetic_energy": "O 60%, Si 40%", "motion": "stretches Si–O"}, {"frequency_cm-1": 1002, "symmetry": "A", "relative_intensity": 59, "raman_active": true, "kinetic_energy": "O 60%, Si 40%", "motion": "stretches Si–O"}]}, "ground_state": {"method": "r²SCAN", "program": "dft", "energy_above_hull_meV_per_atom": 18, "magnetic_order": "none"}, "notes_on_the_results": {"notes": ["The second strongest line, at 846 cm⁻¹, is 88% as strong as the strongest, so a small error could make them change places.", "The Born charges, as means over directions and each element's atoms, are 4.10 for La, 3.29 for Si and −2.11 for O. A line's dipole needn't follow from the mean Born charges, since their principal values run from −3.11 to −1.22 for O.", "The remaining notes are on the crystal's structure and ground state.", "The crystal lies 18 meV per atom above another structure of this formula, in space group P4_1."]}, "run_times": {"this_property": ["r²SCAN DFPT Γ-point phonons, permittivity and Born charges with their ground state (22 atoms, 36 k-points, further k-points of its own for the field's response): 75 s on 16 vCPUs (AMD EPYC)."]}}